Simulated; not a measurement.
{"formula": "Sc4InS2", "space_group": "Cmcm", "property": "plasma frequency and Fermi velocity", "method": {"name": "r²SCAN", "program": "The DFT code and BoltzTraP2 26.3.1", "known_error": "In our tests on 28 metals, its plasma frequencies missed the measured ones by 13% in the median and were mostly too high, most of all in the magnets Fe and FeSn, at 1.7 and 2.6 times the measured."}, "notes": ["BoltzTraP2 interpolated the bands from 949 irreducible k-points. The sums over the Fermi surface are at 300 K, without spin–orbit coupling. The plasma frequency is Drude's, unscreened. All electrons are taken to have one mean free path λ, which isn't calculated. Correlations that make electrons heavier are left out."], "structure": {"cell": {"a": 3.689, "b": 12.37, "c": 12.638}, "sites": [["Sc", "4a", 0, 0, 0], ["Sc", "4c", 0, 0.4189, 0.25], ["Sc", "8f", 0, 0.2631, 0.6165], ["In", "4c", 0, 0.1044, 0.25], ["S", "8f", 0, 0.3659, 0.0563]], "relaxed_in": "r²SCAN", "starting_structure": "a guess, made by putting other elements into another crystal's structure, and relaxing or resizing it with learned potentials"}, "values": {"plasma_frequency_eV": 2.7, "rms_fermi_velocity_1e5_m_per_s": 2.98, "resistivity_times_mean_free_path_1e-16_ohm_m2": 20.9, "lowest_plasma_frequency_eV": 1.84, "highest_plasma_frequency_eV": 3.39, "resistivity_times_mean_free_path_along_best_axis_1e-16_ohm_m2": 13.6, "resistivity_times_mean_free_path_along_worst_axis_1e-16_ohm_m2": 46.3}, "ground_state": {"method": "r²SCAN", "program": "dft", "energy_above_hull_meV_per_atom": 6, "magnetic_order": "none"}, "notes_on_the_results": {"notes": ["The plasma frequency is 3.39 eV along a, 2.64 along b and 1.84 along c, with a root mean square of 2.70. On their own k-mesh, these sums have 0.65 states per eV and atom at the Fermi level.", "The resistivity times λ is 13.6 × 10⁻¹⁶ Ω m² along a, 20.5 along b and 46.3 along c, with a harmonic mean of 20.9."]}, "run_times": {"this_property": ["r²SCAN single point with band energies, 7 runs (14 atoms, 192 k-points): from 12 s (bands at 68 k-points) to 41 s (bands at 949 k-points) on 16 vCPUs (AMD EPYC), summing to 3.1 min.", "BoltzTraP2, band interpolation and Boltzmann transport, 4 runs (14 atoms, 8 bands): from 3 s (68 irreducible k-points) to 7 s (949 irreducible k-points) on 4 vCPUs (AMD EPYC), summing to 17 s.", "Together these used 51 vCPU-minutes."]}}